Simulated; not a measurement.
{"formula": "Rb2PoSe4", "space_group": "C2/m", "property": "lattice thermal conductivity", "of": {"temperature_K": 300}, "method": {"name": "the phonons' Boltzmann equation with three-phonon, four-phonon and isotope scattering, and wave-like tunnelling between branches, on forces from r²SCAN+rVV10", "program": "The DFT code, phono3py 4.13 and FourPhonon 1.3, with our own scripts for the force constants", "known_error": "In our test of r²SCAN near 300 K on 44 crystals that are bonded in three dimensions, it lay typically 13% above single crystals' measured values and 50% above polycrystals', and one in ten was off by a factor of 2."}, "notes": ["The crystal is taken as perfectly ordered, and any mixing of its elements on one kind of site, as in a solid solution, would usually lower the conductivity, and greatly if their masses differ widely.", "The conductivity is a mean over directions, for the perfect lattice as it is at 0 K, whether or not that survives to this temperature.", "The force constants were fitted to the forces in 206 randomly displaced supercells, with Born charges found by perturbation theory with r²SCAN.", "The strongest bonds set the cubic forces' share, which says little of a loosely held atom.", "The carriers' medians are weighted by the heat that each mode carries, and that of the free path needn't be the product of the other two. These medians follow whichever modes still carry the heat, so more scattering can raise them.", "The carriers' speed along a direction is only its part that way, and the figures that name no direction are of the mean.", "Branches are counted from the lowest at each wavevector.", "The phonons' mesh has 1,638 wavevectors, and a listed mode's share of the heat is that of all its equivalent wavevectors together. The modes nearest Γ also stand for the longer waves that the mesh misses, so their shares, and those of the lowest frequencies, depend on the mesh.", "Tunnelling between branches is in the conductivity, and is left out of the shares of the heat and of the medians.", "Po is taken as one isotope, and the defects that radioactive decay leaves in a real crystal, which lower its conductivity, are left out.", "Wavevectors q are in the reciprocal axes of the conventional cell.", "The vibrations are calculated without spin–orbit coupling, which can shift them with such heavy atoms.", "The remaining notes are on the crystal's structure and ground state.", "Nearly all the compounds of Po from which the hull is built are copies of like elements' compounds, so a missing competing phase is likelier than usual."], "caution": "The crystal's structure or ground state is in some doubt; see the notes after the results.", "structure": {"cell": {"a": 11.004, "b": 8.615, "c": 5.332, "beta": 115.89}, "sites": [["Rb", "4i", 0.3257, 0, 0.6759], ["Po", "2a", 0, 0, 0], ["Se", "8j", 0.0859, 0.2413, 0.7344]], "relaxed_in": "r²SCAN+rVV10", "starting_structure": "a guess, made by putting other elements into another crystal's structure, with its cell estimated from like compounds, by learned potentials and a fit to DFT's volumes"}, "values": {"conductivity_W_per_m_K": 0.95, "conductivity_by_axis_W_per_m_K": {"a": 0.98, "b": 0.85, "c": 1.3}, "principal_conductivities_W_per_m_K": [0.64, 0.85, 1.4], "isotopically_pure_conductivity_W_per_m_K": 0.95, "conductivity_in_100_nm_grains_W_per_m_K": 0.8, "conductivity_by_axis_within_one_100_nm_grain_W_per_m_K": {"a": 0.84, "b": 0.7, "c": 1.1}, "frequency_below_which_heat_is_carried_in_100_nm_grains_cm-1": {"50%": 35, "90%": 98}, "percent_of_heat_by_the_lowest_three_branches_in_100_nm_grains": 62, "lattice_thermal_diffusivity_mm2_per_s": 0.76, "isochoric_heat_capacity_MJ_per_m3_K": 1.24, "heat_carriers": {"median_free_path_nm": 9.5, "median_speed_km_per_s": 1.3, "median_lifetime_ps": 6.9, "percent_of_heat_capacity_that_carries_half_the_heat": 2.4}, "heat_carriers_along_the_best_direction": {"median_speed_km_per_s": 1.1, "median_lifetime_ps": 6.2, "percent_of_heat_capacity_that_carries_half_the_heat": 1.7}, "heat_carriers_along_the_worst_direction": {"median_speed_km_per_s": 0.76, "median_lifetime_ps": 6.9, "percent_of_heat_capacity_that_carries_half_the_heat": 1.4}, "frequency_below_which_heat_is_carried_cm-1": {"50%": 31, "90%": 89}, "percent_of_heat_by_frequency_cm-1": {"0 to 20": 28, "20 to 40": 35, "40 to 60": 15, "60 to 80": 10, "80 to 100": 4, "100 to 120": 5, "over 120": 3}, "percent_of_heat_by_branch": {"1": 25, "2": 22, "3": 22, "4": 5, "5": 4, "6": 3, "7 to 21": 19}, "modes_that_carry_the_most_heat": [{"branch": 3, "at": "q = (0, 1/9, 0)", "equivalent_wavevectors": 2, "frequency_cm-1": 12, "speed_km_per_s": 2.7, "lifetime_ps": 70, "percent_of_heat": 2.2}, {"branch": 3, "at": "q = (1/7, 0, −1/13)", "equivalent_wavevectors": 2, "frequency_cm-1": 17, "speed_km_per_s": 3.1, "lifetime_ps": 36, "percent_of_heat": 1.7}, {"branch": 2, "at": "q = (1/7, 1/9, −1/13)", "equivalent_wavevectors": 4, "frequency_cm-1": 11, "speed_km_per_s": 1.6, "lifetime_ps": 69, "percent_of_heat": 1.5}, {"branch": 1, "at": "q = (0, 1/9, 1/13)", "equivalent_wavevectors": 4, "frequency_cm-1": 10, "speed_km_per_s": 1.6, "lifetime_ps": 69, "percent_of_heat": 1.5}, {"branch": 3, "at": "q = (0, 0, 1/13)", "equivalent_wavevectors": 2, "frequency_cm-1": 15, "speed_km_per_s": 2.8, "lifetime_ps": 33, "percent_of_heat": 1.3}, {"branch": 3, "at": "q = (1/7, 0, 0)", "equivalent_wavevectors": 2, "frequency_cm-1": 11, "speed_km_per_s": 2.3, "lifetime_ps": 44, "percent_of_heat": 1.1}, {"branch": 1, "at": "q = (1/7, 1/9, 0)", "equivalent_wavevectors": 4, "frequency_cm-1": 9, "speed_km_per_s": 1.4, "lifetime_ps": 72, "percent_of_heat": 1.1}, {"branch": 3, "at": "q = (0, 1/9, 1/13)", "equivalent_wavevectors": 4, "frequency_cm-1": 19, "speed_km_per_s": 2.8, "lifetime_ps": 15, "percent_of_heat": 1.0}], "heat_capacity_weighted_anharmonic_linewidth_percent_of_frequency": 3.1, "cubic_forces_at_classical_thermal_displacements_percent_of_harmonic": 24, "four_phonon_percent_of_heat_carrying_phonons_scattering": 10, "tunnelling_percent_of_conductivity": 10}, "ground_state": {"method": "r²SCAN+rVV10", "program": "dft", "energy_above_hull_meV_per_atom": 0, "magnetic_order": "none"}, "notes_on_the_results": {"notes": ["The direction of the lowest principal value lies 18° from the normal to b and c.", "The conductivity would be 11% higher without four-phonon scattering, and 1% lower in the relaxation-time approximation.", "Our own correction for the longest sound waves, which phono3py's mesh samples poorly, gives 8% of the conductivity.", "The grains' walls are taken to scatter every phonon. The conductivity in grains includes 0.10 W/(m K) of tunnelling, which was calculated again with the walls' scattering added to the modes' widths. The values by axis within one grain include tunnelling.", "Tunnelling isn't calculated again for the mean values without four-phonon scattering and with one isotope of each element, but is held at 0.09 W/(m K).", "By the fitted force constants, the lowest optical mode at Γ is 40 cm⁻¹, with 71% of its kinetic energy on Se and 29% on Rb; and the lowest mode of the waves that double the cell, at q = (1/2, 1/2, 0), is 27 cm⁻¹, with 44% of its kinetic energy on Se, 40% on Po and 16% on Rb. Under 40 cm⁻¹ the fit can be off by tens of cm⁻¹, and can hide a weak instability. A mode can be low because its atoms are heavy, so these shares needn't show which atom is held most loosely.", "A separate calculation of its harmonic spectrum, by frozen waves, found no imaginary mode at its own wavevectors.", "The remaining notes are on the crystal's structure and ground state.", "Spin–orbit coupling narrows the gap in r²SCAN+rVV10 little, if at all. In our tests on such compounds of Pb, Bi or Po, that gap was typically 20 to 30% narrower than HSE06's, which may itself be too wide."]}, "run_times": {"this_property": ["Drawing of randomly displaced supercells: 2 s on 4 vCPUs (AMD EPYC).", "r²SCAN+rVV10 single point, 158 runs: from 18 s (21 atoms, 18 k-points) to 97 s (35 atoms, 12 k-points) on 16 vCPUs, summing to 86 min.", "r²SCAN+rVV10 single point, 52 runs: from 40 s (21 atoms, 9 k-points) to 72 s (21 atoms, 12 k-points) on 4 vCPUs (AMD EPYC), summing to 46 min.", "r²SCAN DFPT permittivity and Born charges with their ground state (7 atoms, 96 k-points, 384-point k-mesh for the field's response in a reduced basis, 640-point k-mesh for the sum of the electric susceptibility): 3.2 min on 16 vCPUs (Intel Xeon).", "phono3py and FourPhonon, phonon Boltzmann transport with three-phonon scattering and randomly sampled four-phonon processes, after a fit of force constants to given forces (7 atoms, 1,638 three-phonon q-points): 7.7 min on 16 vCPUs (AMD EPYC).", "Together these used 29 vCPU-hours."]}}